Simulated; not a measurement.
{"material": "F-43m InSb(110) on Pnma YScO₃(001)", "family": "junctions of semiconductors and insulators", "design": {"substrate": "YScO3", "film": "InSb", "fit": 1}, "method": "One abrupt interface between two stoichiometric slabs in vacuum, at 0 K, with the film strained to the substrate. Indices are on the axes of each space group's standard setting. Each crystal was relaxed beforehand in r²SCAN+rVV10 in VASP. The learned potential PET-MAD ranked its faces and endings, and with D3 chose the arrangement, and but for magnetic metals and some other magnets set the film's thinning and inner displacements and each slab's far face, which DFT holds as they are. r²SCAN+rVV10 in our DFT code (PAW, 480 eV, dipole correction) relaxed up to 6 Å on each side of the interface, and the same atoms of each slab alone, for up to three pairs of endings. The values are those of the pair with the highest work of separation less the cost of its two cuts, which is the potential's. Band edges are those of the unstrained bulk crystals in HSE06, plus any spin–orbit shift, lined up by the atoms' potentials in each slab's middle, and followed to the interface along any field there. The spin–orbit shifts of InSb are HSE06's own, on that build. They're how far the whole zone's edges move, against the mean potential, when the coupling is turned on. The spin–orbit shifts of YScO₃ are from r²SCAN in VASP.", "check_against_measurements": {"summary": "The valence offsets were compared with published measurements on 103 pairs, whatever face was measured, and the conduction offsets on 40, many of them derived from measured gaps. They were 0.91 and 0.93 eV off (root mean square). Half of the valence offsets were within 0.38 eV, but 19 missed by over 1 eV, and the worst by 3.9 eV. Sorted afterwards, those with a face that is said to be made neutral by a partly filled plane, or with a warning of a field, did no better than predicting no change, and those with a gap of over 6 eV were about 1.2 eV off. The work and the dipole are unchecked. About a fifth of the library was added after this comparison: most of its magnets, ordered alloys and semimetals, every crystal of over 24 atoms, and those with Pr, Nd or a noble gas.", "properties": {"valence offset": {"bar": "missed, with a mean error in a change of 0.92 eV, against a bar of 0.35 and 1.76 for predicting no change", "least_change_taken_as_resolved": "0.95 eV"}, "conduction offset": {"bar": "missed, with a mean error in a change of 0.70 eV, against a bar of 0.35 and 1.42 for predicting no change", "least_change_taken_as_resolved": "0.95 eV"}}}, "known_limit": "Our DFT code often warns that a k-mesh, which is shifted off Γ, lacks the crystal's symmetry. For 107 bulk crystals with that warning, the HSE06 gaps were within 0.1 eV of VASP's. Its effect on the slabs is untested.", "warnings": ["Nothing tests how far the two crystals would react in time, or whether this interface could be grown. Other faces, endings or oxygen contents can give very different values."], "caution": "Some of these results are doubtful; see the notes after them.", "substrate": {"formula": "YScO3", "space_group": "Pnma", "lattice_lengths_A": [5.715, 7.888, 5.417], "face": "(001)", "cells_in_the_ending": 1, "outer_planes_before_relaxing": "O₂, O at 0.3 Å, Y₂Sc₂ at 1.0 Å, O at 1.7 Å", "on_the_relaxed_bare_face": "each element's outermost atom lies at a depth of 0.0 Å for O, 0.6 Å for Y and 0.8 Å for Sc", "hse06_gap_eV": 6.29, "r2scan_rvv10_gap_without_spin_orbit_coupling_eV": 5.03, "spin_orbit_coupling_included": true, "bare_ionisation_energy_eV": 6.65, "bare_electron_affinity_eV": 0.36}, "film": {"formula": "InSb", "space_group": "F-43m", "lattice_lengths_A": [6.528, 6.528, 6.528], "face": "(110)", "cells_in_the_ending": 1, "outer_planes_before_relaxing": "InSb, InSb at 2.3 Å", "on_the_relaxed_bare_face": "each element's outermost atom lies at a depth of 0.0 Å for Sb and 0.8 Å for In", "note": "The lattice lengths are the unstrained crystal's, and the bare levels the strained film's.", "hse06_gap_eV": 0.06, "r2scan_rvv10_gap_without_spin_orbit_coupling_eV": 0.09, "spin_orbit_coupling_included": true, "bare_ionisation_energy_eV": 4.56, "bare_electron_affinity_eV": 4.5}, "fit": "3 cells of InSb(110) on 2 of YScO₃(001), with [1-1-2] along [010], in 90.2 Å² and 200 atoms; the film is strained by +1.1% and −1.3% in the plane and +0.3% along its normal", "values": {"valence_offset_eV": 2.9, "conduction_offset_eV": -3.33, "work_of_separation_J_per_m2": 0.79, "shortest_distance_across_A": 2.12, "interface_dipole_eV": 0.82, "alignment": "straddling (type I), with the lower conduction edge in InSb and the higher valence edge in InSb"}, "standard_errors": {}, "definitions": {"valence_offset_eV": "The film's valence edge less the substrate's.", "conduction_offset_eV": "The film's conduction edge less the substrate's.", "work_of_separation_J_per_m2": "The energy to part the interface into two relaxed slabs, with the film still strained.", "shortest_distance_across_A": "The shortest distance between an atom of the substrate and one of the film.", "interface_dipole_eV": "How far joining raises the film's levels against the substrate's, from where a common vacuum level puts them."}, "search": ["the learned potential PET-MAD, with D3's dispersion, relaxed 32 placings, and has a work of separation of 0.84 J/m² for this one", "YScO₃ ends, before relaxing and in one cell of its face, in O₂, O at 0.3 Å, Y₂Sc₂ at 1.0 Å, O at 1.7 Å", "InSb ends, before relaxing and in one cell of its face, in InSb, InSb at 2.3 Å"], "other_endings": [], "bonding": "shortest distance across 2.12 Å (In–O, the film's atom first); contacts within 1.17 times their covalent radii and 0.7 Å of both atoms' shortest: In–O 3.3 per nm² at 2.12–2.27 Å, Sb–Sc 2.2 per nm² at 3.10–3.18 Å, Sb–Y 4.4 per nm² at 3.10–3.67 Å", "structure": {"cell_A": [[0.0, 7.888, 0.0], [-11.43, 0.0, 0.0], [0.0, 0.0, 56.0]], "symbols": "O O O Y Sc Sc Y O O O O O O Y Sc Sc Y O O O O O O Y Sc Sc Y O O O O O O Y Sc Sc Y O O O O O O Y Sc Sc Y O O O O O O Y Sc Sc Y O O O O O O Y Sc Sc Y O O O O O O Y Sc Sc Y O O O O O O Y Sc Sc Y O O O O O O Y Sc Sc Y O O O O O O Y Sc Sc Y O O O O O O Y Sc Sc Y O O O O O O Y Sc Sc Y O O O O O O Y Sc Sc Y O O O In Sb In Sb In Sb In Sb In Sb In Sb In Sb In Sb In Sb In Sb In Sb In Sb In Sb In Sb In Sb In Sb In Sb In Sb In Sb In Sb In Sb In Sb In Sb In Sb In Sb In Sb In Sb In Sb In Sb In Sb", "substrate_atoms": 140, "positions_from_the_learned_potential_A": [[-3.63, 3.76, 7.54], [-3.62, 0.18, 7.54], [-5.39, 5.92, 7.81], [-2.64, 1.97, 8.28], [-5.49, 7.85, 8.33], [-5.49, 3.98, 8.32], [-3.11, 5.92, 8.31], [-0.37, 1.97, 8.58], [-1.65, 4.49, 9.4], [-1.65, 7.34, 9.4], [-4.63, 4.36, 10.09], [-4.63, 7.46, 10.09], [-3.18, 1.97, 10.35], [-0.36, 5.91, 10.86], [-2.81, 7.87, 11.03], [-2.81, 3.96, 11.03], [-5.33, 1.97, 11.14], [-2.52, 5.92, 11.73], [-1.1, 3.38, 12.07], [-1.1, 0.57, 12.07], [-3.96, 3.41, 12.7], [-3.96, 0.53, 12.7], [-5.39, 5.92, 13.03], [-2.49, 1.97, 13.63], [-5.71, 0.0, 13.73], [-5.71, 3.94, 13.73], [-3.22, 5.92, 13.83], [-0.33, 1.97, 14.43], [-1.76, 4.48, 14.75], [-1.76, 7.36, 14.75], [-4.61, 4.48, 15.41], [-4.61, 7.36, 15.41], [-3.18, 1.97, 15.74], [-0.36, 5.92, 16.33], [-2.86, 0.0, 16.44], [-2.86, 3.94, 16.44], [-5.35, 1.97, 16.54], [-2.53, 5.92, 17.14], [-1.1, 3.41, 17.46], [-1.1, 0.53, 17.46], [-3.96, 3.41, 18.12], [-3.96, 0.53, 18.12], [-5.39, 5.92, 18.44], [-2.49, 1.97, 19.04], [-5.71, 0.0, 19.15], [-5.71, 3.94, 19.15], [-3.22, 5.92, 19.25], [-0.33, 1.97, 19.85], [-1.76, 4.48, 20.17], [-1.76, 7.36, 20.17], [-4.6, 4.49, 20.82], [-4.59, 7.33, 20.8], [-3.2, 1.99, 21.16], [-0.35, 5.91, 21.73], [-2.91, 0.02, 21.87], [-2.84, 3.94, 21.81], [-5.36, 1.99, 21.92], [-2.54, 5.93, 22.52], [-1.1, 3.43, 22.81], [-1.15, 0.49, 22.84], [-4.0, 3.54, 23.64], [-4.08, 0.72, 23.54], [-5.39, 5.98, 24.11], [-2.43, 2.09, 24.46], [-5.99, 0.12, 24.51], [-5.78, 3.93, 24.48], [-3.08, 5.76, 24.58], [-0.13, 1.91, 25.02], [-1.83, 4.23, 25.31], [-2.07, 7.52, 25.42], [-9.34, 3.76, 7.54], [-9.34, 0.18, 7.54], [-11.1, 5.92, 7.81], [-8.35, 1.97, 8.28], [-11.21, 7.85, 8.33], [-11.21, 3.98, 8.32], [-8.82, 5.92, 8.31], [-6.08, 1.97, 8.58], [-7.37, 4.49, 9.4], [-7.36, 7.34, 9.4], [-10.35, 4.36, 10.09], [-10.34, 7.46, 10.09], [-8.9, 1.97, 10.35], [-6.07, 5.91, 10.86], [-8.53, 7.87, 11.03], [-8.53, 3.96, 11.03], [-11.05, 1.97, 11.14], [-8.23, 5.92, 11.73], [-6.82, 3.38, 12.07], [-6.82, 0.57, 12.07], [-9.67, 3.41, 12.7], [-9.67, 0.53, 12.7], [-11.1, 5.92, 13.03], [-8.21, 1.97, 13.63], [0.0, 0.0, 13.73], [0.0, 3.94, 13.73], [-8.94, 5.92, 13.83], [-6.04, 1.97, 14.43], [-7.47, 4.48, 14.75], [-7.47, 7.36, 14.75], [-10.33, 4.48, 15.41], [-10.33, 7.36, 15.41], [-8.9, 1.97, 15.74], [-6.08, 5.92, 16.33], [-8.57, 0.0, 16.44], [-8.57, 3.94, 16.44], [-11.07, 1.97, 16.54], [-8.25, 5.92, 17.14], [-6.82, 3.41, 17.46], [-6.82, 0.53, 17.46], [-9.67, 3.41, 18.12], [-9.67, 0.53, 18.12], [-11.1, 5.92, 18.44], [-8.21, 1.97, 19.04], [0.0, 0.0, 19.15], [0.0, 3.94, 19.15], [-8.94, 5.92, 19.25], [-6.04, 1.97, 19.85], [-7.47, 4.48, 20.17], [-7.47, 7.36, 20.17], [-10.3, 4.49, 20.81], [-10.32, 7.35, 20.83], [-8.87, 1.94, 21.14], [-6.09, 5.93, 21.78], [-8.57, 0.02, 21.85], [-8.57, 3.89, 21.86], [-11.08, 1.95, 21.99], [-8.25, 5.9, 22.57], [-6.67, 3.64, 22.78], [-6.69, 0.38, 22.7], [-9.71, 3.22, 23.39], [-9.77, 0.37, 23.56], [-11.12, 5.91, 23.92], [-8.97, 1.84, 25.02], [-0.22, 7.84, 24.53], [-11.41, 3.94, 24.63], [-8.96, 6.08, 24.6], [-6.49, 2.16, 25.31], [-9.65, 4.13, 25.79], [-7.77, 7.72, 25.3], [-1.82, 3.92, 47.65], [-10.56, 3.72, 48.46], [-2.12, 7.43, 45.95], [-3.08, 2.19, 45.86], [-2.09, 3.53, 43.58], [-10.68, 3.54, 43.58], [-2.09, 7.47, 41.26], [-3.06, 2.23, 41.26], [-2.09, 3.53, 38.95], [-10.68, 3.54, 38.95], [-2.09, 7.47, 36.63], [-3.06, 2.23, 36.63], [-2.09, 3.53, 34.32], [-10.68, 3.54, 34.32], [-2.09, 7.47, 32.0], [-3.06, 2.23, 32.0], [-2.18, 3.54, 29.66], [-10.75, 3.49, 29.76], [-1.85, 7.75, 27.57], [-3.24, 2.28, 27.44], [-5.63, 6.55, 47.65], [-2.94, 6.35, 48.46], [-5.93, 2.17, 45.95], [-6.89, 4.82, 45.86], [-5.9, 6.16, 43.58], [-3.06, 6.17, 43.58], [-5.9, 2.21, 41.26], [-6.87, 4.86, 41.26], [-5.9, 6.16, 38.95], [-3.06, 6.17, 38.95], [-5.9, 2.21, 36.63], [-6.87, 4.86, 36.63], [-5.9, 6.16, 34.32], [-3.06, 6.17, 34.32], [-5.9, 2.21, 32.0], [-6.87, 4.86, 32.0], [-5.81, 6.16, 29.71], [-2.99, 6.2, 29.66], [-6.03, 2.38, 27.51], [-6.65, 5.11, 27.27], [-9.44, 1.29, 47.65], [-6.75, 1.09, 48.46], [-9.74, 4.8, 45.95], [-10.7, 7.45, 45.86], [-9.71, 0.9, 43.58], [-6.87, 0.91, 43.58], [-9.71, 4.84, 41.26], [-10.68, 7.49, 41.26], [-9.71, 0.9, 38.95], [-6.87, 0.91, 38.95], [-9.71, 4.84, 36.63], [-10.68, 7.49, 36.63], [-9.71, 0.9, 34.32], [-6.87, 0.91, 34.32], [-9.71, 4.84, 32.0], [-10.68, 7.49, 32.0], [-9.69, 0.89, 29.73], [-6.89, 0.88, 29.72], [-9.43, 4.89, 27.75], [-10.45, 7.53, 27.35]], "relaxed_positions_A": [[-3.63, 3.76, 7.54], [-3.62, 0.18, 7.54], [-5.39, 5.92, 7.81], [-2.64, 1.97, 8.28], [-5.49, 7.85, 8.33], [-5.49, 3.98, 8.32], [-3.11, 5.92, 8.31], [-0.37, 1.97, 8.58], [-1.65, 4.49, 9.4], [-1.65, 7.34, 9.4], [-4.63, 4.36, 10.09], [-4.63, 7.46, 10.09], [-3.18, 1.97, 10.35], [-0.36, 5.91, 10.86], [-2.81, 7.87, 11.03], [-2.81, 3.96, 11.03], [-5.33, 1.97, 11.14], [-2.52, 5.92, 11.73], [-1.1, 3.38, 12.07], [-1.1, 0.57, 12.07], [-3.96, 3.41, 12.7], [-3.96, 0.53, 12.7], [-5.39, 5.92, 13.03], [-2.49, 1.97, 13.63], [-5.71, 0.0, 13.73], [-5.71, 3.94, 13.73], [-3.22, 5.92, 13.83], [-0.33, 1.97, 14.43], [-1.76, 4.48, 14.75], [-1.76, 7.36, 14.75], [-4.61, 4.48, 15.41], [-4.61, 7.36, 15.41], [-3.18, 1.97, 15.74], [-0.36, 5.92, 16.33], [-2.86, 0.0, 16.44], [-2.86, 3.94, 16.44], [-5.35, 1.97, 16.54], [-2.53, 5.92, 17.14], [-1.1, 3.41, 17.46], [-1.1, 0.53, 17.46], [-3.96, 3.41, 18.12], [-3.96, 0.53, 18.12], [-5.39, 5.92, 18.44], [-2.49, 1.97, 19.04], [-5.71, 0.0, 19.15], [-5.71, 3.94, 19.15], [-3.22, 5.92, 19.25], [-0.33, 1.97, 19.85], [-1.76, 4.48, 20.17], [-1.76, 7.36, 20.17], [-4.6, 4.48, 20.82], [-4.59, 7.33, 20.8], [-3.2, 1.99, 21.16], [-0.35, 5.91, 21.73], [-2.92, 0.02, 21.87], [-2.84, 3.94, 21.81], [-5.35, 2.0, 21.92], [-2.55, 5.93, 22.52], [-1.09, 3.44, 22.8], [-1.15, 0.49, 22.84], [-3.99, 3.54, 23.63], [-4.08, 0.72, 23.54], [-5.4, 5.98, 24.12], [-2.41, 2.1, 24.46], [-5.98, 0.14, 24.51], [-5.77, 3.93, 24.47], [-3.09, 5.77, 24.58], [-0.12, 1.91, 25.01], [-1.82, 4.24, 25.29], [-2.07, 7.53, 25.41], [-9.34, 3.76, 7.54], [-9.34, 0.18, 7.54], [-11.1, 5.92, 7.81], [-8.35, 1.97, 8.28], [-11.21, 7.85, 8.33], [-11.21, 3.98, 8.32], [-8.82, 5.92, 8.31], [-6.08, 1.97, 8.58], [-7.37, 4.49, 9.4], [-7.36, 7.34, 9.4], [-10.35, 4.36, 10.09], [-10.34, 7.46, 10.09], [-8.9, 1.97, 10.35], [-6.07, 5.91, 10.86], [-8.53, 7.87, 11.03], [-8.53, 3.96, 11.03], [-11.05, 1.97, 11.14], [-8.23, 5.92, 11.73], [-6.82, 3.38, 12.07], [-6.82, 0.57, 12.07], [-9.67, 3.41, 12.7], [-9.67, 0.53, 12.7], [-11.1, 5.92, 13.03], [-8.21, 1.97, 13.63], [0.0, 0.0, 13.73], [0.0, 3.94, 13.73], [-8.94, 5.92, 13.83], [-6.04, 1.97, 14.43], [-7.47, 4.48, 14.75], [-7.47, 7.36, 14.75], [-10.33, 4.48, 15.41], [-10.33, 7.36, 15.41], [-8.9, 1.97, 15.74], [-6.08, 5.92, 16.33], [-8.57, 0.0, 16.44], [-8.57, 3.94, 16.44], [-11.07, 1.97, 16.54], [-8.25, 5.92, 17.14], [-6.82, 3.41, 17.46], [-6.82, 0.53, 17.46], [-9.67, 3.41, 18.12], [-9.67, 0.53, 18.12], [-11.1, 5.92, 18.44], [-8.21, 1.97, 19.04], [0.0, 0.0, 19.15], [0.0, 3.94, 19.15], [-8.94, 5.92, 19.25], [-6.04, 1.97, 19.85], [-7.47, 4.48, 20.17], [-7.47, 7.36, 20.17], [-10.3, 4.49, 20.81], [-10.32, 7.35, 20.83], [-8.87, 1.94, 21.13], [-6.09, 5.93, 21.79], [-8.56, 0.03, 21.85], [-8.57, 3.9, 21.86], [-11.07, 1.95, 21.99], [-8.26, 5.91, 22.57], [-6.67, 3.66, 22.78], [-6.69, 0.39, 22.69], [-9.7, 3.22, 23.39], [-9.76, 0.38, 23.56], [-11.12, 5.91, 23.91], [-8.96, 1.85, 25.02], [-0.23, 7.83, 24.53], [-11.4, 3.95, 24.63], [-8.96, 6.09, 24.6], [-6.49, 2.17, 25.31], [-9.64, 4.12, 25.78], [-7.77, 7.73, 25.29], [-1.82, 3.89, 47.65], [-10.57, 3.69, 48.46], [-2.12, 7.4, 45.96], [-3.09, 2.16, 45.87], [-2.1, 3.5, 43.58], [-10.69, 3.52, 43.58], [-2.1, 7.45, 41.27], [-3.07, 2.2, 41.27], [-2.1, 3.5, 38.95], [-10.69, 3.52, 38.95], [-2.1, 7.45, 36.64], [-3.07, 2.2, 36.64], [-2.1, 3.5, 34.32], [-10.69, 3.52, 34.32], [-2.1, 7.45, 32.01], [-3.07, 2.2, 32.01], [-2.18, 3.51, 29.68], [-10.76, 3.47, 29.76], [-1.84, 7.74, 27.57], [-3.25, 2.25, 27.44], [-5.63, 6.52, 47.65], [-2.95, 6.32, 48.46], [-5.93, 2.14, 45.96], [-6.9, 4.79, 45.87], [-5.91, 6.13, 43.58], [-3.07, 6.15, 43.58], [-5.91, 2.19, 41.27], [-6.88, 4.83, 41.27], [-5.91, 6.13, 38.95], [-3.07, 6.15, 38.95], [-5.91, 2.19, 36.64], [-6.88, 4.83, 36.64], [-5.91, 6.13, 34.32], [-3.07, 6.15, 34.32], [-5.91, 2.19, 32.01], [-6.88, 4.83, 32.01], [-5.81, 6.14, 29.73], [-3.0, 6.18, 29.65], [-6.03, 2.37, 27.52], [-6.69, 5.08, 27.3], [-9.44, 1.26, 47.65], [-6.76, 1.06, 48.46], [-9.74, 4.77, 45.96], [-10.71, 7.42, 45.87], [-9.72, 0.87, 43.58], [-6.88, 0.89, 43.58], [-9.72, 4.82, 41.27], [-10.69, 7.46, 41.27], [-9.72, 0.87, 38.95], [-6.88, 0.89, 38.95], [-9.72, 4.82, 36.64], [-10.69, 7.46, 36.64], [-9.72, 0.87, 34.32], [-6.88, 0.89, 34.32], [-9.72, 4.82, 32.01], [-10.69, 7.46, 32.01], [-9.69, 0.88, 29.76], [-6.91, 0.86, 29.72], [-9.47, 4.89, 27.75], [-10.46, 7.54, 27.37]], "largest_force_eV_per_A": 0.043}, "notes_on_the_results": {"warnings": ["Spin–orbit coupling may close or invert InSb's gap, so its edges may be out by a few tenths of an eV.", "The joined cell has rearranged, moving an atom of O in YScO₃ by 2.2 Å, and another search could end elsewhere.", "The comparison with measurements had no search of the whole zone, and took every spin–orbit shift from r²SCAN, so it doesn't test how the edges of InSb are found here."]}, "run_times": ["structure search with the learned potential PET-MAD and D3 (200 atoms): 356 s on 16 vCPUs (AMD EPYC).", "r²SCAN+rVV10 potentials and edges of a bulk crystal in our DFT code, 2 runs (2 to 20 atoms): 5 to 13 s each on 16 vCPUs (AMD EPYC).", "HSE06 band edges of a bulk crystal in our DFT code (20 atoms): 14 s on 60 vCPUs (AMD EPYC).", "HSE06 band edges of a bulk crystal in our DFT code (2 atoms): 6 s on 16 vCPUs (AMD EPYC).", "r²SCAN+rVV10 relaxation of a slab in our DFT code, 3 runs (60 to 200 atoms): 28 to 463 s each on 16 vCPUs (AMD EPYC, Intel Xeon).", "r²SCAN+rVV10 single point of a slab in our DFT code, 3 runs (60 to 200 atoms): 66 to 383 s each on 16 vCPUs (AMD EPYC, Intel Xeon).", "HSE06 band edges of YScO₃, at listed points and over the zone, in our DFT code (20 atoms): 14 s on 16 vCPUs (AMD EPYC).", "HSE06 band edges of InSb, at listed points and over the zone, in our DFT code (2 atoms): 8 s on 16 vCPUs (AMD EPYC).", "HSE06 band edges of InSb over the zone, without and with spin–orbit coupling, each started from r²SCAN, in our DFT code (2 atoms): 74 s on 16 vCPUs (Intel Xeon)."]}